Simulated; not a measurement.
{"series": "Ordered monolayers: R–NH₂ → RNH₂*; bare Pd(111); 3.81 molecules per nm²", "what_changes": "the tail", "about": "These values are gathered from the members' own records, and the series may have further members that aren't given here. A pair of members is compared in the methods that have both. The methods disagree on it if two put it in opposite orders, each by more than any stated margin, and it's otherwise too close to tell if one is within that margin. Signs are counted likewise. A percentage is null where the mean size is within the margin. Agreement between methods doesn't show that they're right.", "quantities": [{"quantity": "the energy of the equation, per molecule, in eV", "methods_and_checks": ["Plane-wave PAW DFT in VASP 6.6.1, at 0 K with no vibrations. rev-vdW-DF2 relaxed the structures, and r²SCAN+rVV10, optB88-vdW and BEEF-vdW are single points on those. These calculations missed our marks against measured monolayers, as their changes of work function are off by 69 to 87%, mostly too negative, and their energies are unchecked. A second, harder search of 55 random layers found a packing over 0.1 eV lower for 3 of them, by up to 0.3 eV (16%). It moved their changes of work function, which depend strongly on the packing, by about 0.14 eV (12%) on average, and by up to 1.6 eV."], "members": [{"member": "R = butyl", "rev-vdW-DF2": -1.25, "r²SCAN+rVV10": -1.39, "optB88-vdW": -1.38, "BEEF-vdW": -0.71}, {"member": "R = phenyl", "note": "Not every molecule has a bond to the face, going by distances. A ring has leant over, and binds the metal through its own carbons, so its values are unlike an upright layer's, which in BEEF-vdW is often the lower.", "rev-vdW-DF2": -1.37, "r²SCAN+rVV10": -1.6, "optB88-vdW": -1.34, "BEEF-vdW": -0.52}, {"member": "R = octyl", "rev-vdW-DF2": -1.59, "r²SCAN+rVV10": -1.73, "optB88-vdW": -1.85, "BEEF-vdW": -1.0}, {"member": "R = 1H,1H,2H,2H-perfluorodecyl", "rev-vdW-DF2": -1.59, "r²SCAN+rVV10": -2.0, "optB88-vdW": -2.13, "BEEF-vdW": -1.34}, {"member": "R = dodecyl", "rev-vdW-DF2": -1.94, "r²SCAN+rVV10": -2.1, "optB88-vdW": -2.34, "BEEF-vdW": -1.32}, {"member": "R = octadecyl", "rev-vdW-DF2": -2.47, "r²SCAN+rVV10": -2.63, "optB88-vdW": -3.09, "BEEF-vdW": -1.75}], "agreement": {"margin": 0.1, "all methods": {"on_each_member's_sign": {"agree": 6, "disagree": 0}, "on_each_pair's_order": {"agree": 12, "disagree": 1, "too_close_to_tell": 2}}, "r²SCAN+rVV10 against rev-vdW-DF2": {"on_each_member's_sign": {"agree": 6, "disagree": 0}, "on_each_pair's_order": {"agree": 13, "disagree": 0, "too_close_to_tell": 2}, "mean_difference": -0.207, "mean_absolute_difference_as_percent_of_the_mean_size": 12.1, "mean_absolute_difference_in_changes_between_members_as_percent_of_their_mean_size": 20.7}, "optB88-vdW against rev-vdW-DF2": {"on_each_member's_sign": {"agree": 6, "disagree": 0}, "on_each_pair's_order": {"agree": 13, "disagree": 0, "too_close_to_tell": 2}, "mean_difference": -0.32, "mean_absolute_difference_as_percent_of_the_mean_size": 19.4, "mean_absolute_difference_in_changes_between_members_as_percent_of_their_mean_size": 59.2}, "BEEF-vdW against rev-vdW-DF2": {"on_each_member's_sign": {"agree": 6, "disagree": 0}, "on_each_pair's_order": {"agree": 12, "disagree": 1, "too_close_to_tell": 2}, "mean_difference": 0.595, "mean_absolute_difference_as_percent_of_the_mean_size": 35.0, "mean_absolute_difference_in_changes_between_members_as_percent_of_their_mean_size": 45.7}}}, {"quantity": "the change of work function, in eV", "methods_and_checks": ["Plane-wave PAW DFT in VASP 6.6.1, at 0 K with no vibrations. rev-vdW-DF2 relaxed the structures, and r²SCAN+rVV10, optB88-vdW and BEEF-vdW are single points on those. These calculations missed our marks against measured monolayers, as their changes of work function are off by 69 to 87%, mostly too negative, and their energies are unchecked. A second, harder search of 55 random layers found a packing over 0.1 eV lower for 3 of them, by up to 0.3 eV (16%). It moved their changes of work function, which depend strongly on the packing, by about 0.14 eV (12%) on average, and by up to 1.6 eV."], "members": [{"member": "R = butyl", "rev-vdW-DF2": -2.74, "r²SCAN+rVV10": -2.74, "optB88-vdW": -2.74, "BEEF-vdW": -2.63}, {"member": "R = phenyl", "note": "Not every molecule has a bond to the face, going by distances. A ring has leant over, and binds the metal through its own carbons, so its values are unlike an upright layer's, which in BEEF-vdW is often the lower.", "rev-vdW-DF2": -2.08, "r²SCAN+rVV10": -2.08, "optB88-vdW": -2.07, "BEEF-vdW": -1.94}, {"member": "R = octyl", "rev-vdW-DF2": -2.74, "r²SCAN+rVV10": -2.74, "optB88-vdW": -2.75, "BEEF-vdW": -2.64}, {"member": "R = 1H,1H,2H,2H-perfluorodecyl", "rev-vdW-DF2": -1.68, "r²SCAN+rVV10": -1.67, "optB88-vdW": -1.65, "BEEF-vdW": -1.53}, {"member": "R = dodecyl", "rev-vdW-DF2": -2.75, "r²SCAN+rVV10": -2.75, "optB88-vdW": -2.74, "BEEF-vdW": -2.65}, {"member": "R = octadecyl", "rev-vdW-DF2": -2.75, "r²SCAN+rVV10": -2.75, "optB88-vdW": -2.74, "BEEF-vdW": -2.64}], "agreement": {"margin": 0.3, "all methods": {"on_each_member's_sign": {"agree": 6, "disagree": 0}, "on_each_pair's_order": {"agree": 9, "disagree": 0, "too_close_to_tell": 6}}, "r²SCAN+rVV10 against rev-vdW-DF2": {"on_each_member's_sign": {"agree": 6, "disagree": 0}, "on_each_pair's_order": {"agree": 9, "disagree": 0, "too_close_to_tell": 6}, "mean_difference": 0.00167, "mean_absolute_difference_as_percent_of_the_mean_size": 0.1, "mean_absolute_difference_in_changes_between_members_as_percent_of_their_mean_size": 0.7}, "optB88-vdW against rev-vdW-DF2": {"on_each_member's_sign": {"agree": 6, "disagree": 0}, "on_each_pair's_order": {"agree": 9, "disagree": 0, "too_close_to_tell": 6}, "mean_difference": 0.00833, "mean_absolute_difference_as_percent_of_the_mean_size": 0.5, "mean_absolute_difference_in_changes_between_members_as_percent_of_their_mean_size": 3.1}, "BEEF-vdW against rev-vdW-DF2": {"on_each_member's_sign": {"agree": 6, "disagree": 0}, "on_each_pair's_order": {"agree": 9, "disagree": 0, "too_close_to_tell": 6}, "mean_difference": 0.118, "mean_absolute_difference_as_percent_of_the_mean_size": 4.8, "mean_absolute_difference_in_changes_between_members_as_percent_of_their_mean_size": 5.0}}}]}